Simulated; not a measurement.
{"property": "nucleation of a metal on a surface: a small cluster, flat against heaped", "metal": "In", "atoms": 6, "substrate": "bare α-Al₂O₃(0001)", "series": ["In clusters on bare α-Al₂O₃(0001), by the number of atoms", "Clusters of 6 atoms on bare α-Al₂O₃(0001), by the metal", "Clusters of 6 In atoms, by the substrate"], "slab": "The slab was cut from the bulk crystal, with 4 Al–O₃–Al layers, of which the lowest is held. Its back is bare and relaxed. Its cell has 140 atoms.", "method": "Plane-wave PAW DFT, with a dipole correction, a 2×2 k-mesh and 0.03 eV of Gaussian smearing, from which the energies are extrapolated to none. r²SCAN+rVV10 (cutoff 570 eV) chose the structures. PBEsol (510 eV) and rev-vdW-DF2 (510 eV) relaxed those again wherever they give a value, with no wider search. All are on r²SCAN+rVV10's lattice. HSE06+D3(BJ) (510 eV) gives single points on r²SCAN+rVV10's structures. In the DFT code each final energy had a search for lower electronic states with collinear spins, which doesn't try every magnetic order. There is no spin–orbit, zero-point or thermal term, and no vibrations were calculated. The free atom is in each method's lowest state, which needn't be the real atom's.", "search": "The learned potentials PET-MAD-S v1.6.0 and PET-OMat-S v1.0.0 (with D3) and a third one relaxed 490 random, grown and altered starts, and any that split or came within 4.3 Å of its periodic image was dropped. r²SCAN+rVV10 at 450 eV on a 1×1 k-mesh shifted off Γ began to relax 21 of their low structures, and went on with 8, of which 4 had the full settings. A potential also chose some of the relaxations' steps, but every structure here ends on DFT's own forces (at most 0.06 eV/Å, or 0.08 in the other relaxed methods).", "definitions": "A cluster is heaped if an atom sits on top of others, or stands over 1.2 Å above one and clearly further from the slab, so an upright one counts. Any other is called flat, and can be tilted, puckered or even three-dimensional. Either may be a saddle. One under which a bond of the slab has parted counts apart, as reacted. Reactions, alloying and defects weren't searched for. But for their difference, the energies are of the lower of flat and heaped, and a positive binding is a gain.", "known_errors": "This method missed our own marks against measurements. In r²SCAN+rVV10, dimers' binding on metals had a median error of 47% (0.09 eV; always guessing the measured median gives 34%), too strong in 6 of 14, with the right sign in 10 of 11 changes over 0.1 eV. Lone atoms' binding, nearly all on metals, had a median error of 26% (0.53 eV; always guessing the measured median gives 15%), too strong in 21 of 26, with the right sign in 48 of 62 changes over 0.1 eV. Whether the flat cluster of six is the lower gave the observed wetting in 50 of 59 pairs, and wrongly said 'wets' in 9 and 'does not wet' in 0, while guessing that metals alone are wetted gets 50. No nitride, silica or passivated face was among these. A search of twice the effort from another seed, on 25 random pairs of this sort, ended over 0.1 eV lower for 8 of 129 structures and as much higher for 1 (by at most 1.2 eV, or 11% of that one's binding against free atoms). It found 6 forms that the first hadn't, and missed 3. With a denser mesh (and a metal one layer thicker) or a wider sheet, the binding per atom of 12 clusters of four against free atoms moved by at most 0.09 eV (2%). Heaped less flat moved by at most 0.11 eV (10% of its mean size), but for one case whose new search missed the lowest heap, by 2.0 eV.", "note": "Its flat form's atoms differ in height by 1.9 Å, so that form isn't a level layer.", "energies_eV": {"heaped less flat, for the whole cluster (positive if flat is lower)": {"r²SCAN+rVV10": -0.07, "PBEsol": -0.21, "rev-vdW-DF2": 0.17, "HSE06+D3(BJ)": 0.09}, "binding per atom, against lone adatoms": {"r²SCAN+rVV10": 0.5, "PBEsol": 0.66, "rev-vdW-DF2": 0.51, "HSE06+D3(BJ)": 0.57}, "binding of the last atom, against a lone adatom": {"r²SCAN+rVV10": 0.6, "PBEsol": 1.01, "rev-vdW-DF2": 0.65}, "binding per atom, against free atoms": {"r²SCAN+rVV10": 2.28, "PBEsol": 2.29, "rev-vdW-DF2": 2.1, "HSE06+D3(BJ)": 2.31}, "binding against two clusters, of 4 and 2 atoms": {"r²SCAN+rVV10": 0.68, "PBEsol": 0.82, "rev-vdW-DF2": 0.58, "HSE06+D3(BJ)": 0.68}, "binding against two clusters, of 3 and 3 atoms": {"r²SCAN+rVV10": 1.34, "PBEsol": 1.66, "rev-vdW-DF2": 1.51}}, "agreement_on_the_sign": {"heaped less flat, for the whole cluster (positive if flat is lower)": "the methods disagree", "binding per atom, against lone adatoms": "all 4 methods agree"}, "structures_in_r²SCAN+rVV10": {"surface_cell_ang": [[12.58, 0.0], [-6.29, 10.89]], "flat": {"shape": "three-dimensional", "raised_atoms": 0, "distances_between_neighbours_ang": [2.83, 2.89, 3.09, 3.14, 3.17, 3.68, 3.72], "each_atom's_nearest_in_the_slab_ang": ["O 2.76, Al 2.80", "O 2.39, O 2.50, O 2.65", "Al 3.06", "O 2.57, Al 2.80", "Al 2.66, O 2.77", "O 2.29, O 2.41, O 2.62"], "heights_over_the_clean_slab's_highest_atom_but_H_ang": [2.41, 1.85, 3.65, 2.26, 2.59, 1.74], "largest_move_of_a_slab_atom_but_H_ang": 0.73, "bader_charge_e": 1.13, "atoms'_Hirshfeld_moments_muB": [0.1, 0.0, 0.0, -0.1, 0.0, 0.0], "moment_of_the_cell_muB": 0.0, "highest_filled_and_lowest_empty_level_on_the_mesh_from_the_vacuum_eV": [-4.74, -4.07], "binding_within_the_cluster_lifted_off_and_frozen_eV": 7.2, "binding_of_that_frozen_cluster_to_the_slab_eV": 6.44, "distance_to_its_periodic_image_ang": 5.7, "atoms_from_its_middle_ang": ["In -0.19 1.35 0.00", "In -2.59 -1.72 -0.57", "In 0.60 -1.07 1.23", "In 2.80 -2.30 -0.16", "In 2.85 0.85 0.17", "In -3.47 2.88 -0.68"], "nearest_slab_atoms_ang": ["O -4.30 1.96 -2.60", "O -3.41 -2.70 -2.59", "O -3.41 4.37 -2.57", "O -2.51 -0.25 -2.58", "O 1.99 -1.78 -2.54", "O -1.75 2.39 -2.60", "O -0.83 -2.19 -2.49", "Al 4.06 1.89 -1.96", "O 0.18 0.40 -2.57", "O 2.78 0.84 -2.60", "Al 4.88 -2.80 -1.97", "Al -0.42 3.36 -1.95", "O 3.66 -3.85 -2.61", "Al 0.49 -1.17 -1.83", "Al -3.11 2.93 -3.78", "Al -2.20 -1.72 -3.73", "O 4.64 -1.19 -2.58", "O 1.09 2.82 -2.60"]}, "heaped": {"shape": "three-dimensional", "raised_atoms": 1, "distances_between_neighbours_ang": [2.81, 2.82, 2.86, 3.04, 3.07, 3.13, 3.15, 3.24, 3.37, 3.39], "each_atom's_nearest_in_the_slab_ang": ["Al 5.47", "Al 2.77", "O 2.25, O 2.33, O 2.53", "Al 2.93", "O 2.23, O 2.37, O 2.50", "Al 2.76"], "heights_over_the_clean_slab's_highest_atom_but_H_ang": [5.28, 3.17, 1.68, 3.33, 1.68, 3.13], "largest_move_of_a_slab_atom_but_H_ang": 0.68, "bader_charge_e": 0.6, "atoms'_Hirshfeld_moments_muB": [0.0, 0.0, 0.0, 0.0, 0.0, 0.0], "moment_of_the_cell_muB": 0.0, "highest_filled_and_lowest_empty_level_on_the_mesh_from_the_vacuum_eV": [-4.82, -3.74], "binding_within_the_cluster_lifted_off_and_frozen_eV": 8.51, "binding_of_that_frozen_cluster_to_the_slab_eV": 5.2, "distance_to_its_periodic_image_ang": 7.8, "atoms_from_its_middle_ang": ["In -0.39 0.45 2.23", "In -2.19 0.01 0.12", "In 2.65 0.97 -1.36", "In 1.00 -1.11 0.29", "In -1.30 -2.49 -1.37", "In 0.22 2.16 0.08"], "nearest_slab_atoms_ang": ["O -2.33 -3.19 -3.21", "O 3.79 0.39 -3.22", "O 2.08 2.33 -3.17", "O 0.20 -2.73 -3.18", "O -1.47 -0.76 -3.17", "O 1.25 -0.11 -3.17", "Al 0.53 2.99 -2.53", "Al -3.02 -0.12 -2.52", "Al 1.53 -1.75 -2.53", "Al -1.20 -2.17 -4.42", "Al 2.33 0.85 -4.42"]}}, "states_in_HSE06+D3(BJ)": {"flat": {"moment_of_the_cell_muB": 0.0, "highest_filled_and_lowest_empty_level_on_the_mesh_from_the_vacuum_eV": [-4.78, -3.81]}, "heaped": {"moment_of_the_cell_muB": 0.0, "highest_filled_and_lowest_empty_level_on_the_mesh_from_the_vacuum_eV": [-4.88, -3.51]}, "clean slab": {"band_edges_from_the_vacuum_on_a_3x3_mesh_through_Gamma_eV": [-7.36, -1.19]}, "D3's_part_of_heaped_less_flat_which_can_jump_with_coordination_eV": 0.41}, "lone_adatom": {"binding_against_the_free_atom_eV": {"r²SCAN+rVV10": 1.79, "PBEsol": 1.63, "rev-vdW-DF2": 1.59, "HSE06+D3(BJ)": 1.74}, "in_r²SCAN+rVV10": {"each_atom's_nearest_in_the_slab_ang": ["O 2.40, O 2.55, O 2.74"], "heights_over_the_clean_slab's_highest_atom_but_H_ang": [1.92], "largest_move_of_a_slab_atom_but_H_ang": 0.55, "bader_charge_e": 0.52, "atoms'_Hirshfeld_moments_muB": [0.3], "moment_of_the_cell_muB": 1.0, "highest_filled_and_lowest_empty_level_on_the_mesh_from_the_vacuum_eV": [-3.93, -2.19]}}, "free_atom's_unpaired_electrons": {"r²SCAN+rVV10": 1.0, "PBEsol": 1.0, "rev-vdW-DF2": 1.0, "HSE06+D3(BJ)": 1.0}, "clean_slab_in_r²SCAN+rVV10": {"band_edges_from_the_vacuum_on_a_3x3_mesh_through_Gamma_eV": [-6.64, -1.28]}, "other_runs": "Those of the lone adatom, the clean slab and the other references are in this pair's record of two atoms, and each smaller cluster's in its own.", "run_times": ["relaxations with a learned potential, and not DFT, 5 runs (146 atoms): 2 to 28 s each on one shared H100.", "search for a cluster's structures on the learned potential PET-MAD-S v1.6.0 (146 atoms): 1,026 s on 8 vCPUs (AMD EPYC).", "search for a cluster's structures on the learned potential PET-OMat-S v1.0.0 (146 atoms): 881 s on 8 vCPUs (AMD EPYC).", "r²SCAN+rVV10 points of a first look at a cluster, in the DFT code, 8 runs (146 atoms): 135 to 387 s each on 8 vCPUs (AMD EPYC, Intel Xeon).", "r²SCAN+rVV10 points of a first look at a cluster (first steps chosen on PET-MAD-S v1.6.0, corrected to them), in the DFT code, 6 runs (146 atoms): 154 to 255 s each on 8 vCPUs (AMD EPYC, AMD EPYC 9755, Intel Xeon).", "r²SCAN+rVV10 points of a first look at a cluster (first steps chosen on PET-OMat-S v1.0.0, corrected to them), in the DFT code, 7 runs (146 atoms): 187 to 642 s each on 8 vCPUs (AMD EPYC, Intel Xeon).", "r²SCAN+rVV10 points that relax a cluster (first steps chosen on PET-OMat-S v1.0.0, corrected to them), in the DFT code, 4 runs (146 atoms): 129 to 953 s each on 8 vCPUs (AMD EPYC 9755, Intel Xeon).", "r²SCAN+rVV10 points that relax a cluster, in the DFT code, 3 runs (146 atoms): 55 to 127 s each on 8 vCPUs (AMD EPYC, AMD EPYC 9755).", "r²SCAN+rVV10 points that relax a cluster (first steps chosen on PET-MAD-S v1.6.0, corrected to them), in the DFT code (146 atoms): 116 s on 8 vCPUs (AMD EPYC).", "r²SCAN+rVV10 points that relax a cluster, with the search for lower states (first steps chosen on PET-OMat-S v1.0.0, corrected to them), in the DFT code, 2 runs (146 atoms): 442 to 1,060 s each on 16 vCPUs (AMD EPYC).", "r²SCAN+rVV10 points that relax a cluster, with the search for lower states, in the DFT code, 2 runs (146 atoms): 1,066 to 1,988 s each on 16 vCPUs (AMD EPYC, Intel Xeon).", "PBEsol points that relax a cluster, with the search for lower states (first steps chosen on PET-OMat-S v1.0.0, corrected to them), in the DFT code, 2 runs (146 atoms): 170 to 559 s each on 16 vCPUs (AMD EPYC, Intel Xeon).", "rev-vdW-DF2 points that relax a cluster, with the search for lower states (first steps chosen on PET-OMat-S v1.0.0, corrected to them), in the DFT code, 2 runs (146 atoms): 418 to 545 s each on 16 vCPUs (AMD EPYC 9755, Intel Xeon).", "HSE06+D3(BJ) single point of a cluster on its slab, with the search for lower states, in the DFT code, 2 runs (146 atoms): 1,415 to 2,271 s each on 32 vCPUs (Intel Xeon).", "r²SCAN+rVV10 single points of a cluster lifted off its slab, with the search for lower states, in the DFT code, 2 runs (6 atoms): 227 to 474 s each on 8 vCPUs (Intel Xeon)."]}